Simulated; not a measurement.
{"title": "Ordered monolayers of R–SH (R = octyl) on bare GaN(10-10)", "method": "Plane-wave PAW DFT in VASP 6.6.1, at 0 K with no vibrations. rev-vdW-DF2 relaxed the structures, and r²SCAN+rVV10, optB88-vdW and BEEF-vdW are single points on those. The three vdW-DFs use VASP's recommended PAW datasets at 500 eV, and r²SCAN+rVV10 harder ones at 600 eV. The single points have real-space projectors, a dipole correction and on a metal a finer mesh of k-points than the relaxations. Smearing is Gaussian, of 0.15 eV on a metal and otherwise 0.03, and energies are extrapolated to none. At each density, rigid molecules with extended chains were packed from random starts, the learned potential PET-MAD-S with D3 relaxed and varied the best of those, and DFT relaxed the lowest few. The free molecule is the lowest of up to four conformers, with its chain extended. A second search on the potential began from the lowest arrangements of the heads and their protons that it had found with ethyl tails.", "known_errors": "This kind of calculation missed our marks against measured monolayers, each of which was compared at its measured density, or else at the one with the lowest energy per molecule. For 33 layers the change of work function was off by 0.5 to 0.6 eV (69 to 87%, by the functional), mostly too negative, which is about as poor as guessing one value. Only 8 of those were measured from a clean face, and there rev-vdW-DF2 was off by 0.4 eV (56%). The tilts of 22 were off by 23° (109%), mostly too large. The thicknesses of 13 were off by 18%, and the densities of 18 by 19%, both mostly too small. The energies are unchecked. A second, harder search of 55 random layers found a packing over 0.1 eV lower for 3 of them, by up to 0.3 eV (16%). It moved their changes of work function, which depend strongly on the packing, by about 0.14 eV (12%) on average, and by up to 1.6 eV. Finer k-points moved 16 layers' energies by at most 0.02 eV (0.3% on average). The layer is a perfect crystal with at most three molecules in its cell, on a flat face. So small a cell can space the heads unevenly, which overstates a layer's crowding. A real layer has disordered chains, domains and pinholes, and may rebuild the face, as thiolates do on Cu, Ag and Au by binding adatoms. The search started from the stated form of the head, with acidic protons free to move, so another form may be lower. No barrier to forming the layer, or to its falling apart, was calculated. The energies leave out the entropy that a gas loses on binding, and any solvent, so they don't by themselves say which density forms. ", "face": {"name": "bare GaN(10-10)", "made": "The slab was cut from the bulk crystal, with 4 bilayers and a bare, relaxed back. The lowest 2 are held. It keeps the lattice constants of r²SCAN+rVV10, and was relaxed again in each layer's own cell."}, "molecule": {"formula": "C₈H₁₈S", "smiles": "SCCCCCCCC", "R": "octyl"}, "equation": "R–SH → RS* + H*", "notation": "* marks what is on the face, and a negative energy is downhill from the clean face and the gas. The H* is on one of the face's anions. A tilt is from the face's normal, and the thickness runs from the clean face's highest atom to each molecule's highest, both other than H, and is averaged over the cell's molecules. The change of work function is that of the vacuum level over the face, against that under the slab. It leaves out band bending.", "layers": [{"molecules_per_nm²": 4.06, "area_per_molecule_Å²": 24.7, "molecules_in_the_cell": 2, "k_points": "2×3", "energy_of_the_equation_per_molecule_eV": {"rev-vdW-DF2": -3.3, "r²SCAN+rVV10": -3.51, "optB88-vdW": -3.64, "BEEF-vdW": -2.92}, "energy_per_area_in_rev-vdW-DF2_eV_per_nm²": -13.4, "change_of_work_function_eV": {"rev-vdW-DF2": -0.88, "r²SCAN+rVV10": -0.81, "optB88-vdW": -0.86, "BEEF-vdW": -0.75}, "tilt_of_each_tail_degrees": [46, 45], "thickness_Å": 9.2, "gauche_bonds_within_the_cell's_tails": 0, "each_molecule's_bonds_to_the_face_Å": ["S–Ga 2.27", "S–Ga 2.39, S–Ga 2.60"], "packings_relaxed_with_the_potential": 438, "DFT's_other_packings_above_it_eV_per_molecule": [0.08, 0.1]}, {"molecules_per_nm²": 3.04, "area_per_molecule_Å²": 32.9, "molecules_in_the_cell": 1, "k_points": "3×3", "energy_of_the_equation_per_molecule_eV": {"rev-vdW-DF2": -3.35, "r²SCAN+rVV10": -3.59, "optB88-vdW": -3.68, "BEEF-vdW": -2.94}, "energy_per_area_in_rev-vdW-DF2_eV_per_nm²": -10.2, "change_of_work_function_eV": {"rev-vdW-DF2": -0.24, "r²SCAN+rVV10": -0.17, "optB88-vdW": -0.23, "BEEF-vdW": -0.12}, "tilt_of_each_tail_degrees": [59], "thickness_Å": 7.1, "gauche_bonds_within_the_cell's_tails": 0, "each_molecule's_bonds_to_the_face_Å": ["S–Ga 2.25"], "packings_relaxed_with_the_potential": 219, "DFT's_other_packings_above_it_eV_per_molecule": [0.05, 0.14]}, {"molecules_per_nm²": 2.43, "area_per_molecule_Å²": 41.1, "molecules_in_the_cell": 2, "k_points": "2×2", "energy_of_the_equation_per_molecule_eV": {"rev-vdW-DF2": -3.24, "r²SCAN+rVV10": -3.44, "optB88-vdW": -3.55, "BEEF-vdW": -2.99}, "energy_per_area_in_rev-vdW-DF2_eV_per_nm²": -7.9, "change_of_work_function_eV": {"rev-vdW-DF2": -0.74, "r²SCAN+rVV10": -0.69, "optB88-vdW": -0.72, "BEEF-vdW": -0.64}, "tilt_of_each_tail_degrees": [65, 63], "thickness_Å": 6.8, "gauche_bonds_within_the_cell's_tails": 0, "each_molecule's_bonds_to_the_face_Å": ["S–Ga 2.27", "S–Ga 2.47, S–Ga 2.52"], "packings_relaxed_with_the_potential": 423, "DFT's_other_packings_above_it_eV_per_molecule": [0.01, 0.04]}], "between_the_densities": {"molecules_per_nm²_with_the_lowest_energy_per_molecule": {"rev-vdW-DF2": 3.04, "r²SCAN+rVV10": 3.04, "optB88-vdW": 3.04, "BEEF-vdW": 2.43}, "one_density_is_within_0.05_eV_of_the_lowest_in_every_method": false, "energy_of_each_added_molecule_eV": {"from 2.43 to 3.04 per nm²": {"rev-vdW-DF2": -3.8, "r²SCAN+rVV10": -4.2, "optB88-vdW": -4.2, "BEEF-vdW": -2.7}, "from 3.04 to 4.06 per nm²": {"rev-vdW-DF2": -3.1, "r²SCAN+rVV10": -3.3, "optB88-vdW": -3.5, "BEEF-vdW": -2.9}}, "note": "An added molecule's energy is a small difference between two layers, which magnifies their errors several times."}, "structure_of_one_layer": {"molecules_per_nm²": 4.06, "cell_Å": [[8.376, 4.547, 0.0], [-2.469, 4.547, 0.0], [0.0, 0.0, 42.0]], "atoms_Å": ["Ga 4.11 2.42 1.25 held", "N 3.26 3.99 1.00 held", "Ga 4.36 5.29 1.80 held", "N 3.43 7.00 1.88 held", "Ga 5.57 3.05 3.78 held", "N 4.65 4.75 3.73 held", "Ga 5.75 6.06 4.62 held", "N 4.81 7.78 4.65 held", "Ga 4.50 8.33 6.51", "N 6.02 5.50 6.48", "Ga -1.24 2.27 7.35", "N -2.16 3.99 7.40", "Ga -2.53 4.51 9.26", "N -0.91 1.70 9.14", "Ga 0.08 2.99 10.19", "N -0.77 4.74 10.16", "Ga 6.90 3.93 1.25 held", "N 6.05 5.51 1.00 held", "Ga -1.23 2.26 1.80 held", "N -2.16 3.97 1.88 held", "Ga -0.01 0.02 3.78 held", "N -0.94 1.72 3.73 held", "Ga 0.16 3.03 4.62 held", "N -0.77 4.75 4.65 held", "Ga -1.07 5.32 6.50", "N 0.48 2.49 6.48", "Ga 1.55 3.79 7.45", "N 0.62 5.51 7.45", "Ga 0.32 6.08 9.28", "N 1.83 3.23 9.35", "Ga 2.95 4.53 10.29", "N 2.03 6.26 10.18", "Ga 1.32 0.90 1.25 held", "N 0.46 2.48 1.00 held", "Ga 1.56 3.78 1.80 held", "N 0.64 5.49 1.88 held", "Ga 2.78 1.54 3.78 held", "N 1.86 3.24 3.73 held", "Ga 2.95 4.55 4.62 held", "N 2.02 6.26 4.65 held", "Ga 1.72 6.83 6.52", "N 3.25 4.00 6.53", "Ga 4.35 5.31 7.47", "N 3.41 7.03 7.46", "Ga 3.18 7.61 9.35", "N 4.67 4.76 9.37", "Ga 5.80 6.18 10.15", "N 4.84 7.78 10.22", "S 3.05 3.87 12.45", "C 3.78 5.38 13.23", "C 2.87 5.98 14.30", "C 3.50 7.21 14.95", "C 2.63 7.85 16.03", "C 3.30 9.06 16.68", "C 2.47 9.71 17.78", "C 3.17 10.91 18.43", "C 2.35 11.55 19.55", "H 3.98 6.14 12.45", "H 4.75 5.09 13.65", "H 2.67 5.21 15.08", "H 1.90 6.24 13.85", "H 3.72 7.96 14.16", "H 4.48 6.94 15.39", "H 2.41 7.10 16.81", "H 1.66 8.14 15.60", "H 4.28 8.76 17.09", "H 3.53 9.82 15.90", "H 1.49 10.03 17.37", "H 2.24 8.96 18.56", "H 3.40 11.66 17.65", "H 4.15 10.58 18.83", "H 2.18 10.83 20.37", "H 2.87 12.43 19.98", "H 1.37 11.89 19.19", "S -0.86 1.87 12.09", "C -1.65 3.10 13.21", "C -0.74 4.10 13.89", "C -1.52 4.80 15.01", "C -0.79 5.96 15.69", "C -1.63 6.58 16.81", "C -0.98 7.77 17.51", "C -1.85 8.35 18.63", "C -1.20 9.54 19.33", "H -2.14 2.47 13.97", "H -2.45 3.60 12.63", "H -0.36 4.86 13.17", "H 0.16 3.61 14.30", "H -1.79 4.04 15.78", "H -2.47 5.17 14.60", "H -0.54 6.73 14.93", "H 0.18 5.61 16.10", "H -2.61 6.89 16.39", "H -1.87 5.80 17.56", "H -0.00 7.47 17.91", "H -0.77 8.56 16.76", "H -2.05 7.55 19.37", "H -2.83 8.64 18.22", "H -0.98 10.35 18.61", "H -1.85 9.96 20.11", "H -0.24 9.25 19.80", "H -0.97 5.02 11.13", "H 1.85 6.59 11.14"]}, "run_times": ["rev-vdW-DF2 relaxation of a molecule in VASP, with the learned potential PET-MAD-S choosing the steps, 2 runs (27 atoms): 268 to 273 s each on 32 vCPUs (AMD EPYC).", "single points of a molecule in VASP, in rev-vdW-DF2, optB88-vdW, BEEF-vdW (27 atoms): 271 s on 32 vCPUs (AMD EPYC).", "single points of a molecule in VASP, in r²SCAN+rVV10 (27 atoms): 659 s on 32 vCPUs (AMD EPYC).", "search over packings with the learned potential PET-MAD-S and D3, 12 runs (66 to 134 atoms): 314 to 1,682 s each on 32 vCPUs (AMD EPYC, Intel Xeon).", "rev-vdW-DF2 relaxation in VASP, with the learned potential PET-MAD-S choosing the steps, 11 runs (59 to 134 atoms): 257 to 2,391 s each on 32 vCPUs (AMD EPYC, Intel Xeon).", "rev-vdW-DF2 relaxation in VASP, with the learned potential PET-MAD-S choosing the steps, 5 runs (32 to 48 atoms): 411 to 698 s each on 16 vCPUs (AMD EPYC).", "single points in VASP, in rev-vdW-DF2, optB88-vdW, BEEF-vdW, 4 runs (59 to 134 atoms): 607 to 2,668 s each on 32 vCPUs (AMD EPYC, Intel Xeon).", "single points in VASP, in r²SCAN+rVV10, 6 runs (32 to 134 atoms): 812 to 4,642 s each on 32 vCPUs (AMD EPYC, Intel Xeon).", "single points in VASP, in rev-vdW-DF2, with spin, 3 runs (59 to 134 atoms): 346 to 1,243 s each on 32 vCPUs (AMD EPYC, Intel Xeon).", "single points in VASP, in rev-vdW-DF2, optB88-vdW, BEEF-vdW, 2 runs (32 to 48 atoms): 647 to 1,354 s each on 16 vCPUs (AMD EPYC).", "search over packings with the learned potential PET-MAD-S and D3, 6 runs (41 to 59 atoms): 243 to 403 s each on 16 vCPUs (AMD EPYC)."]}